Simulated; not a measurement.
{"formula": "La2Ir9Al16", "space_group": "Immm", "property": "plasma frequency and Fermi velocity", "method": {"name": "r²SCAN", "program": "The DFT code and BoltzTraP2 26.3.1", "known_error": "In our tests on 28 metals, its plasma frequencies missed the measured ones by 13% in the median and were mostly too high, most of all in the magnets Fe and FeSn, at 1.7 and 2.6 times the measured."}, "notes": ["BoltzTraP2 interpolated the bands from 645 irreducible k-points. The sums over the Fermi surface are at 300 K, without spin–orbit coupling. The plasma frequency is Drude's, unscreened. All electrons are taken to have one mean free path λ, which isn't calculated. Correlations that make electrons heavier are left out."], "values": {"plasma_frequency_eV": 3.64, "rms_fermi_velocity_1e5_m_per_s": 5.21, "resistivity_times_mean_free_path_1e-16_ohm_m2": 20.1, "lowest_plasma_frequency_eV": 1.74, "highest_plasma_frequency_eV": 5.49, "resistivity_times_mean_free_path_along_best_axis_1e-16_ohm_m2": 9.17, "resistivity_times_mean_free_path_along_worst_axis_1e-16_ohm_m2": 77.3}, "structure": {"cell": {"a": 4.127, "b": 11.29, "c": 18.817}, "sites": [["La", "4i", 0, 0, 0.2341], ["Ir", "2a", 0, 0, 0], ["Ir", "4h", 0, 0.2899, 0.5], ["Ir", "4j", 0.5, 0, 0.3827], ["Ir", "8l", 0, 0.3166, 0.339], ["Al", "4g", 0, 0.3802, 0], ["Al", "4j", 0.5, 0, 0.0823], ["Al", "8l", 0, 0.1248, 0.4003], ["Al", "8l", 0, 0.1734, 0.0836], ["Al", "8l", 0, 0.3053, 0.2044]], "relaxed_in": "r²SCAN", "starting_structure": "a guess, made by putting other elements into another crystal's structure, and relaxing or resizing it with learned potentials"}, "ground_state": {"method": "r²SCAN", "program": "dft", "energy_above_hull_meV_per_atom": 2, "magnetic_order": "none"}, "notes_on_the_results": {"notes": ["The plasma frequency is 5.49 eV along a, 2.58 along b and 1.74 along c, with a root mean square of 3.64. On their own k-mesh, these sums have 0.30 states per eV and atom at the Fermi level.", "The resistivity times λ is 9.17 × 10⁻¹⁶ Ω m² along a, 36.5 along b and 77.3 along c, with a harmonic mean of 20.1."]}, "run_times": {"this_property": ["r²SCAN single point with band energies, 7 runs (27 atoms, 144 k-points): from 28 s (bands at 42 k-points) to 61 s (bands at 320 k-points) on 16 vCPUs, summing to 5.5 min.", "BoltzTraP2, band interpolation and Boltzmann transport, 4 runs (27 atoms, 13 bands): from 3 s (259 irreducible k-points) to 5 s (645 irreducible k-points) on 4 vCPUs (AMD EPYC), summing to 16 s.", "Together these used 89 vCPU-minutes."]}}